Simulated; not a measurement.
{"material": "4H SiC(11-20) on P2₁/c TaON(100)", "family": "junctions of semiconductors and insulators", "design": {"substrate": "TaON", "film": "SiC 4H", "fit": 1}, "method": "One abrupt interface between two stoichiometric slabs in vacuum, at 0 K, with the film strained to the substrate. Indices are on the axes of each space group's standard setting. Each crystal was relaxed beforehand in r²SCAN+rVV10 in VASP. The learned potential PET-MAD ranked its faces and endings, and with D3 chose the arrangement, and but for magnetic metals and some other magnets set the film's thinning and inner displacements and each slab's far face, which DFT holds as they are. r²SCAN+rVV10 in our DFT code (PAW, 480 eV, dipole correction) relaxed up to 6 Å on each side of the interface, and the same atoms of each slab alone, for up to three pairs of endings. The values are those of the pair with the highest work of separation less the cost of its two cuts, which is the potential's less what the bare slabs gain in DFT. Band edges are those of the unstrained bulk crystals in HSE06, plus any spin–orbit shift from r²SCAN in VASP, lined up by the atoms' potentials in each slab's middle, and followed to the interface along any field there.", "check_against_measurements": {"summary": "The valence offsets were compared with published measurements on 103 pairs, whatever face was measured, and the conduction offsets on 40, many of them derived from measured gaps. They were 0.91 and 0.93 eV off (root mean square). Half of the valence offsets were within 0.38 eV, but 19 missed by over 1 eV, and the worst by 3.9 eV. Sorted afterwards, those with a face that is said to be made neutral by a partly filled plane, or with a warning of a field, did no better than predicting no change, and those with a gap of over 6 eV were about 1.2 eV off. The work and the dipole are unchecked. About a fifth of the library was added after this comparison: most of its magnets, ordered alloys and semimetals, every crystal of over 24 atoms, and those with Pr, Nd or a noble gas.", "properties": {"valence offset": {"bar": "missed, with a mean error in a change of 0.92 eV, against a bar of 0.35 and 1.76 for predicting no change", "least_change_taken_as_resolved": "0.95 eV"}, "conduction offset": {"bar": "missed, with a mean error in a change of 0.70 eV, against a bar of 0.35 and 1.42 for predicting no change", "least_change_taken_as_resolved": "0.95 eV"}}}, "warnings": ["Nothing tests how far the two crystals would react in time, or whether this interface could be grown. Other faces, endings or oxygen contents can give very different values."], "caution": "Some of these results are doubtful; see the notes after them.", "substrate": {"formula": "TaON", "space_group": "P2_1/c", "lattice_lengths_A": [4.957, 5.031, 5.174], "face": "(100)", "cells_in_the_ending": 1, "outer_planes_before_relaxing": "O₂, Ta₂ at 1.1 Å, N₂ at 1.9 Å, N₂ at 2.4 Å", "on_the_relaxed_bare_face": "each element's outermost atom lies at a depth of 0.0 Å for O, 1.1 Å for Ta and 1.7 Å for N", "hse06_gap_eV": 3.08, "r2scan_rvv10_gap_without_spin_orbit_coupling_eV": 2.31, "spin_orbit_coupling_included": true, "bare_ionisation_energy_eV": 7.83, "bare_electron_affinity_eV": 4.75}, "film": {"formula": "SiC", "space_group": "P6_3mc (4H)", "lattice_lengths_A": [3.074, 3.074, 10.063], "face": "(11-20)", "cells_in_the_ending": 1, "outer_planes_before_relaxing": "Si₄C₄, Si₄C₄ at 1.5 Å", "on_the_relaxed_bare_face": "each element's outermost atom lies at a depth of 0.0 Å for C and 0.2 Å for Si", "note": "The lattice lengths are the unstrained crystal's, and the bare levels the strained film's.", "hse06_gap_eV": 3.14, "r2scan_rvv10_gap_without_spin_orbit_coupling_eV": 2.57, "spin_orbit_coupling_included": false, "bare_ionisation_energy_eV": 6.48, "bare_electron_affinity_eV": 3.34}, "fit": "1 cell of SiC(11-20) on 2 of TaON(100), with [1-100] along [001], in 52.1 Å² and 192 atoms; the film is strained by +0.0% and −2.8% in the plane and +0.8% along its normal", "values": {"valence_offset_eV": 1.13, "conduction_offset_eV": 1.2, "work_of_separation_J_per_m2": 3.71, "shortest_distance_across_A": 1.65, "interface_dipole_eV": -0.22, "alignment": "staggered (type II), with the lower conduction edge in TaON and the higher valence edge in SiC"}, "standard_errors": {}, "definitions": {"valence_offset_eV": "The film's valence edge less the substrate's.", "conduction_offset_eV": "The film's conduction edge less the substrate's.", "work_of_separation_J_per_m2": "The energy to part the interface into two relaxed slabs, with the film still strained.", "shortest_distance_across_A": "The shortest distance between an atom of the substrate and one of the film.", "interface_dipole_eV": "How far joining raises the film's levels against the substrate's, from where a common vacuum level puts them."}, "search": ["the learned potential PET-MAD, with D3's dispersion, relaxed 32 placings, and has a work of separation of 3.84 J/m² for this one", "TaON ends, before relaxing and in one cell of its face, in O₂, Ta₂ at 1.1 Å, N₂ at 1.9 Å, N₂ at 2.4 Å", "SiC ends, before relaxing and in one cell of its face, in Si₄C₄, Si₄C₄ at 1.5 Å"], "other_endings": [], "bonding": "shortest distance across 1.65 Å (Si–O, the film's atom first); contacts within 1.17 times their covalent radii and 0.7 Å of both atoms' shortest: Si–O 7.7 per nm² at 1.65 Å, C–Ta 7.7 per nm² at 2.16–2.27 Å", "structure": {"cell_A": [[0.0, 5.174, 0.0], [-10.063, 0.0, 0.0], [0.0, 0.0, 50.4]], "symbols": "O O Ta Ta N N N N Ta Ta O O O O Ta Ta N N N N Ta Ta O O O O Ta Ta N N N N Ta Ta O O O O Ta Ta N N N N Ta Ta O O O O Ta Ta N N N N Ta Ta O O O O Ta Ta N N N N Ta Ta O O O O Ta Ta N N N N Ta Ta O O O O Ta Ta N N N N Ta Ta O O Si Si Si Si C C C C Si Si Si Si C C C C Si Si Si Si C C C C Si Si Si Si C C C C Si Si Si Si C C C C Si Si Si Si C C C C Si Si Si Si C C C C Si Si Si Si C C C C Si Si Si Si C C C C Si Si Si Si C C C C Si Si Si Si C C C C Si Si Si Si C C C C", "substrate_atoms": 96, "positions_from_the_learned_potential_A": [[-3.86, 0.21, 6.71], [-3.68, 2.8, 6.71], [-4.67, 3.99, 7.86], [-2.87, 1.4, 7.85], [-1.26, 0.17, 8.45], [-1.25, 2.76, 8.45], [-3.74, 0.06, 9.2], [-3.81, 2.64, 9.2], [-0.28, 1.4, 9.81], [-2.24, 3.99, 9.81], [-0.88, 4.88, 10.94], [-1.64, 2.29, 10.94], [-4.17, 1.37, 11.59], [-3.37, 3.96, 11.59], [-4.81, 4.83, 12.7], [-2.74, 2.24, 12.7], [-1.29, 1.0, 13.43], [-1.23, 3.58, 13.43], [-3.74, 0.89, 13.99], [-3.81, 3.47, 13.99], [-0.22, 2.23, 14.72], [-2.29, 4.81, 14.72], [-0.86, 0.5, 15.84], [-1.65, 3.08, 15.84], [-4.17, 2.21, 16.46], [-3.38, 4.8, 16.46], [-4.81, 0.48, 17.58], [-2.74, 3.06, 17.58], [-1.29, 1.82, 18.32], [-1.23, 4.41, 18.32], [-3.74, 1.71, 18.88], [-3.81, 4.3, 18.88], [-0.22, 3.05, 19.61], [-2.29, 0.46, 19.61], [-0.88, 1.35, 20.74], [-1.62, 3.97, 20.76], [-4.17, 3.04, 21.37], [-3.37, 0.46, 21.35], [-4.83, 1.34, 22.48], [-2.72, 3.99, 22.48], [-1.27, 2.7, 23.14], [-1.24, 0.13, 23.39], [-3.82, 2.63, 23.75], [-3.76, 0.07, 23.75], [-0.19, 3.83, 24.48], [-2.33, 1.54, 24.49], [-0.45, 1.98, 25.44], [-2.21, 3.69, 25.37], [-8.89, 0.21, 6.71], [-8.71, 2.8, 6.71], [-9.71, 3.99, 7.86], [-7.91, 1.4, 7.85], [-6.3, 0.17, 8.45], [-6.28, 2.76, 8.45], [-8.77, 0.06, 9.2], [-8.84, 2.64, 9.2], [-5.31, 1.4, 9.81], [-7.27, 3.99, 9.81], [-5.91, 4.88, 10.94], [-6.67, 2.29, 10.94], [-9.21, 1.37, 11.59], [-8.4, 3.96, 11.59], [-9.84, 4.83, 12.7], [-7.77, 2.24, 12.7], [-6.32, 1.0, 13.43], [-6.26, 3.58, 13.43], [-8.77, 0.89, 13.99], [-8.84, 3.47, 13.99], [-5.26, 2.23, 14.72], [-7.32, 4.81, 14.72], [-5.9, 0.5, 15.84], [-6.68, 3.08, 15.84], [-9.2, 2.21, 16.46], [-8.41, 4.8, 16.46], [-9.84, 0.48, 17.58], [-7.77, 3.06, 17.58], [-6.32, 1.82, 18.32], [-6.26, 4.41, 18.32], [-8.77, 1.71, 18.88], [-8.84, 4.3, 18.88], [-5.26, 3.05, 19.61], [-7.32, 0.46, 19.61], [-5.9, 1.32, 20.75], [-6.69, 3.87, 20.74], [-9.19, 3.02, 21.35], [-8.41, 0.42, 21.35], [-9.85, 1.29, 22.45], [-7.74, 3.8, 22.47], [-6.3, 2.56, 23.38], [-6.26, 5.14, 23.13], [-8.75, 2.48, 23.73], [-8.86, 5.09, 23.7], [-5.21, 3.97, 24.5], [-7.37, 1.08, 24.47], [-5.48, 0.69, 25.43], [-7.25, 4.14, 25.36], [-4.52, 4.12, 43.44], [-9.55, 3.71, 43.44], [-2.03, 2.34, 43.42], [-7.06, 0.31, 43.41], [-2.8, 3.9, 43.69], [-7.83, 3.93, 43.69], [-0.3, 2.15, 43.61], [-5.33, 0.5, 43.61], [-4.66, 1.36, 42.14], [-9.69, 1.29, 42.14], [-2.14, 4.74, 42.16], [-7.17, 3.08, 42.16], [-2.79, 1.3, 42.11], [-7.82, 1.35, 42.11], [-0.26, 4.74, 42.11], [-5.29, 3.09, 42.11], [-4.65, 3.94, 40.54], [-9.68, 3.89, 40.54], [-2.13, 2.16, 40.54], [-7.17, 0.49, 40.54], [-2.77, 3.91, 40.57], [-7.8, 3.91, 40.57], [-0.25, 2.14, 40.56], [-5.28, 0.51, 40.56], [-4.65, 1.34, 39.01], [-9.68, 1.31, 39.01], [-2.14, 4.75, 39.01], [-7.17, 3.07, 39.01], [-2.77, 1.32, 39.0], [-7.81, 1.33, 39.0], [-0.25, 4.74, 39.01], [-5.28, 3.09, 39.01], [-4.65, 3.92, 37.46], [-9.68, 3.9, 37.46], [-2.14, 2.17, 37.46], [-7.17, 0.48, 37.46], [-2.77, 3.91, 37.46], [-7.8, 3.91, 37.46], [-0.25, 2.15, 37.46], [-5.28, 0.49, 37.46], [-4.65, 1.34, 35.91], [-9.68, 1.31, 35.91], [-2.14, 4.76, 35.91], [-7.17, 3.07, 35.91], [-2.77, 1.33, 35.91], [-7.8, 1.32, 35.91], [-0.25, 4.74, 35.91], [-5.28, 3.08, 35.91], [-4.65, 3.92, 34.36], [-9.68, 3.9, 34.36], [-2.14, 2.17, 34.36], [-7.17, 0.48, 34.36], [-2.77, 3.91, 34.36], [-7.8, 3.91, 34.36], [-0.25, 2.15, 34.36], [-5.28, 0.49, 34.36], [-4.65, 1.34, 32.81], [-9.68, 1.31, 32.81], [-2.14, 4.76, 32.81], [-7.17, 3.07, 32.81], [-2.77, 1.33, 32.81], [-7.8, 1.32, 32.81], [-0.25, 4.74, 32.81], [-5.28, 3.08, 32.81], [-4.65, 3.93, 31.26], [-9.68, 3.9, 31.26], [-2.14, 2.15, 31.26], [-7.17, 0.5, 31.25], [-2.77, 3.9, 31.27], [-7.8, 3.93, 31.27], [-0.25, 2.15, 31.27], [-5.28, 0.5, 31.27], [-4.66, 1.34, 29.73], [-9.69, 1.3, 29.73], [-2.12, 4.72, 29.73], [-7.16, 3.11, 29.72], [-2.77, 1.29, 29.71], [-7.81, 1.37, 29.71], [-0.24, 4.73, 29.71], [-5.27, 3.1, 29.72], [-4.64, 3.95, 28.15], [-9.67, 3.88, 28.15], [-2.15, 2.08, 28.12], [-7.18, 0.57, 28.12], [-2.76, 3.84, 28.2], [-7.79, 3.99, 28.2], [-0.26, 2.13, 28.19], [-5.29, 0.52, 28.19], [-4.66, 1.38, 26.67], [-9.69, 1.27, 26.68], [-2.05, 4.64, 26.7], [-7.09, 3.19, 26.69], [-2.82, 1.16, 26.58], [-7.85, 1.49, 26.57], [-0.19, 4.71, 26.61], [-5.22, 3.12, 26.61]], "relaxed_positions_A": [[-3.86, 0.21, 6.71], [-3.68, 2.8, 6.71], [-4.67, 3.99, 7.86], [-2.87, 1.4, 7.85], [-1.26, 0.17, 8.45], [-1.25, 2.76, 8.45], [-3.74, 0.06, 9.2], [-3.81, 2.64, 9.2], [-0.28, 1.4, 9.81], [-2.24, 3.99, 9.81], [-0.88, 4.88, 10.94], [-1.64, 2.29, 10.94], [-4.17, 1.37, 11.59], [-3.37, 3.96, 11.59], [-4.81, 4.83, 12.7], [-2.74, 2.24, 12.7], [-1.29, 1.0, 13.43], [-1.23, 3.58, 13.43], [-3.74, 0.89, 13.99], [-3.81, 3.47, 13.99], [-0.22, 2.23, 14.72], [-2.29, 4.81, 14.72], [-0.86, 0.5, 15.84], [-1.65, 3.08, 15.84], [-4.17, 2.21, 16.46], [-3.38, 4.8, 16.46], [-4.81, 0.48, 17.58], [-2.74, 3.06, 17.58], [-1.29, 1.82, 18.32], [-1.23, 4.41, 18.32], [-3.74, 1.71, 18.88], [-3.81, 4.3, 18.88], [-0.22, 3.05, 19.61], [-2.29, 0.46, 19.61], [-0.87, 1.33, 20.73], [-1.63, 3.94, 20.75], [-4.18, 3.06, 21.36], [-3.35, 0.47, 21.35], [-4.84, 1.31, 22.48], [-2.72, 3.96, 22.48], [-1.28, 2.7, 23.13], [-1.24, 0.12, 23.39], [-3.81, 2.61, 23.74], [-3.76, 0.04, 23.74], [-0.18, 3.83, 24.49], [-2.35, 1.52, 24.49], [-0.44, 1.97, 25.42], [-2.22, 3.68, 25.35], [-8.89, 0.21, 6.71], [-8.71, 2.8, 6.71], [-9.71, 3.99, 7.86], [-7.91, 1.4, 7.85], [-6.3, 0.17, 8.45], [-6.28, 2.76, 8.45], [-8.77, 0.06, 9.2], [-8.84, 2.64, 9.2], [-5.31, 1.4, 9.81], [-7.27, 3.99, 9.81], [-5.91, 4.88, 10.94], [-6.67, 2.29, 10.94], [-9.21, 1.37, 11.59], [-8.4, 3.96, 11.59], [-9.84, 4.83, 12.7], [-7.77, 2.24, 12.7], [-6.32, 1.0, 13.43], [-6.26, 3.58, 13.43], [-8.77, 0.89, 13.99], [-8.84, 3.47, 13.99], [-5.26, 2.23, 14.72], [-7.32, 4.81, 14.72], [-5.9, 0.5, 15.84], [-6.68, 3.08, 15.84], [-9.2, 2.21, 16.46], [-8.41, 4.8, 16.46], [-9.84, 0.48, 17.58], [-7.77, 3.06, 17.58], [-6.32, 1.82, 18.32], [-6.26, 4.41, 18.32], [-8.77, 1.71, 18.88], [-8.84, 4.3, 18.88], [-5.26, 3.05, 19.61], [-7.32, 0.46, 19.61], [-5.89, 1.3, 20.73], [-6.7, 3.86, 20.73], [-9.19, 3.03, 21.34], [-8.41, 0.43, 21.35], [-9.86, 1.31, 22.46], [-7.73, 3.83, 22.48], [-6.3, 2.56, 23.37], [-6.26, 5.14, 23.12], [-8.76, 2.51, 23.73], [-8.86, 5.12, 23.7], [-5.2, 3.95, 24.5], [-7.39, 1.09, 24.48], [-5.48, 0.67, 25.41], [-7.25, 4.13, 25.34], [-4.53, 4.11, 43.44], [-9.56, 3.7, 43.44], [-2.03, 2.33, 43.42], [-7.07, 0.3, 43.42], [-2.8, 3.89, 43.69], [-7.83, 3.92, 43.69], [-0.31, 2.14, 43.62], [-5.34, 0.49, 43.62], [-4.67, 1.35, 42.14], [-9.7, 1.28, 42.14], [-2.15, 4.73, 42.16], [-7.18, 3.08, 42.16], [-2.8, 1.29, 42.11], [-7.83, 1.34, 42.11], [-0.27, 4.73, 42.12], [-5.3, 3.08, 42.12], [-4.66, 3.93, 40.54], [-9.69, 3.88, 40.54], [-2.14, 2.16, 40.54], [-7.17, 0.48, 40.54], [-2.78, 3.9, 40.57], [-7.81, 3.91, 40.57], [-0.25, 2.13, 40.56], [-5.29, 0.5, 40.56], [-4.66, 1.33, 39.01], [-9.69, 1.3, 39.01], [-2.14, 4.74, 39.02], [-7.17, 3.07, 39.02], [-2.78, 1.31, 39.01], [-7.81, 1.32, 39.01], [-0.26, 4.73, 39.01], [-5.29, 3.08, 39.01], [-4.66, 3.92, 37.46], [-9.69, 3.89, 37.46], [-2.14, 2.16, 37.46], [-7.17, 0.47, 37.46], [-2.78, 3.91, 37.46], [-7.81, 3.9, 37.46], [-0.26, 2.15, 37.46], [-5.29, 0.49, 37.46], [-4.66, 1.33, 35.91], [-9.69, 1.31, 35.91], [-2.14, 4.75, 35.91], [-7.17, 3.06, 35.91], [-2.78, 1.32, 35.92], [-7.81, 1.32, 35.91], [-0.26, 4.73, 35.91], [-5.29, 3.07, 35.91], [-4.66, 3.92, 34.36], [-9.69, 3.89, 34.36], [-2.14, 2.16, 34.37], [-7.17, 0.47, 34.36], [-2.78, 3.91, 34.37], [-7.81, 3.9, 34.36], [-0.26, 2.15, 34.36], [-5.29, 0.49, 34.36], [-4.66, 1.33, 32.81], [-9.69, 1.31, 32.81], [-2.14, 4.75, 32.82], [-7.17, 3.06, 32.81], [-2.78, 1.32, 32.82], [-7.81, 1.32, 32.82], [-0.26, 4.73, 32.82], [-5.29, 3.07, 32.81], [-4.66, 3.92, 31.27], [-9.69, 3.89, 31.26], [-2.14, 2.15, 31.26], [-7.17, 0.49, 31.26], [-2.78, 3.89, 31.27], [-7.81, 3.92, 31.27], [-0.26, 2.14, 31.27], [-5.29, 0.49, 31.27], [-4.66, 1.34, 29.73], [-9.69, 1.3, 29.73], [-2.13, 4.71, 29.73], [-7.16, 3.1, 29.73], [-2.78, 1.28, 29.71], [-7.81, 1.36, 29.71], [-0.25, 4.72, 29.71], [-5.28, 3.09, 29.71], [-4.64, 3.94, 28.15], [-9.67, 3.87, 28.14], [-2.15, 2.08, 28.13], [-7.18, 0.56, 28.12], [-2.77, 3.83, 28.2], [-7.8, 3.98, 28.19], [-0.27, 2.13, 28.19], [-5.3, 0.51, 28.19], [-4.67, 1.36, 26.67], [-9.7, 1.27, 26.67], [-2.06, 4.62, 26.69], [-7.09, 3.19, 26.69], [-2.82, 1.15, 26.56], [-7.85, 1.49, 26.55], [-0.19, 4.7, 26.59], [-5.22, 3.11, 26.6]], "largest_force_eV_per_A": 0.056}, "notes_on_the_results": {"warnings": ["The joined cell has rearranged, moving an atom of O in TaON by 1.5 Å, and another search could end elsewhere."]}, "run_times": ["structure search with the learned potential PET-MAD and D3 (192 atoms): 596 s on 16 vCPUs (AMD EPYC).", "r²SCAN+rVV10 potentials and edges of a bulk crystal in our DFT code, 2 runs (8 to 12 atoms): 6 to 9 s each on 16 vCPUs (AMD EPYC).", "HSE06 band edges of a bulk crystal in our DFT code, 2 runs (8 to 12 atoms): 6 to 8 s each on 16 vCPUs (AMD EPYC).", "r²SCAN+rVV10 relaxation of a slab in our DFT code, 3 runs (96 to 192 atoms): 66 to 472 s each on 16 vCPUs (AMD EPYC, Intel Xeon).", "r²SCAN+rVV10 single point of a slab in our DFT code, 3 runs (96 to 192 atoms): 21 to 117 s each on 16 vCPUs (AMD EPYC, Intel Xeon)."]}